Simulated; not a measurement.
{"material": "P6₃/mmc ZrNi₃(10-10) on I-42d AgInS₂(110)", "family": "metals on semiconductors and insulators", "design": {"substrate": "AgInS2", "film": "ZrNi3", "fit": 1}, "method": "One abrupt interface between two stoichiometric slabs in vacuum, at 0 K, with the film strained to the substrate. Each crystal was relaxed beforehand in r²SCAN+rVV10 in VASP. The learned potential PET-MAD ranked its faces and endings, and with D3 chose the arrangement, and but for a ferromagnet set the film's thinning and inner displacements and each slab's far face, which DFT holds as they are. r²SCAN+rVV10 in our DFT code (PAW, 480 eV, dipole correction) relaxed up to 6 Å on each side of the interface, and the same atoms of each slab alone, for up to three pairs of endings. The values are those of the pair with the highest work of separation less what its two cuts cost in the potential. Band edges are those of the unstrained bulk crystals in HSE06, plus any spin–orbit shift from r²SCAN in VASP, lined up by the atoms' potentials in each slab's middle, and followed to the interface along any field there.", "check_against_measurements": {"summary": "The barriers were compared with published measurements on 249 pairs, whatever face was measured and with a pair's two barriers related by its measured gap, and were 0.45 eV off for electrons and 0.53 for holes (root mean square), with the largest misses on wide gaps. Their differences between two substrates under one metal beat predicting none, though for electrons only narrowly without the gaps of over 5 eV, but those between two metals on one substrate didn't: they were 0.44 eV off against 0.38, though 70% of those measured at 0.2 eV or more had the right sign. The works were compared with those of 62 pairs, mostly from liquid drops on ceramics or glass and then raised by 28% (the median by which the solid metals' calculated surface energies exceed their liquids' measured surface tensions), and were 0.76 J/m² too high on average, most of all on nitrides, SiC and diamond, and their differences were worse than predicting none (1.04 against 0.54 J/m²). The dipole is unchecked. Where two metals' barriers were calculated to differ by 0.65 eV or more, the measured difference was typically a third of that, so a ranking of metals is the calculation's, and may not hold in real contacts. The 25 electron barriers that were calculated at 0.6 eV or less, with 1.5 eV or more for holes, were 0.5 eV too low on average. About a fifth of the library was added after this comparison: most of its magnets, ordered alloys and semimetals, every crystal of over 24 atoms, and those with Pr, Nd or a noble gas. Eleven electron barriers with those metals, seven of them Cr's, were then 0.77 eV off, or 0.43 without Cr on BN, which was 2.2 eV too low. Three more were stopped unfinished.", "properties": {"electron barrier": {"bar": "missed, with an error in a change of substrate of 0.63 eV, against a bar of 0.40 and 1.31 for predicting no change", "least_change_taken_as_resolved": "0.65 eV"}, "hole barrier": {"bar": "missed, with an error in a change of substrate of 0.80 eV, against a bar of 0.40 and 1.71 for predicting no change", "least_change_taken_as_resolved": "0.8 eV"}}, "failed": {"a barrier's change between two metals on one substrate": "an error of 0.44 eV, against a bar of 0.40 and 0.38 for predicting no change", "work of separation": "an error in a change of 1.04 J/m², against a bar of 0.45 and 0.54 for predicting no change"}}, "warnings": ["Nothing tests whether the two crystals would react, or whether this interface could be grown. Other faces, endings or oxygen contents can give very different values."], "caution": "Some of these results are doubtful; see the notes after them.", "substrate": {"formula": "AgInS2", "space_group": "I-42d", "lattice_lengths_A": [5.877, 5.877, 11.228], "face": "(110)", "cells_in_the_ending": 1, "outer_planes_before_relaxing": "AgInS₂, AgInS₂ at 2.1 Å", "hse06_gap_eV": 1.45, "spin_orbit_coupling_included": true, "bare_ionisation_energy_eV": 6.35, "bare_electron_affinity_eV": 4.9}, "film": {"formula": "ZrNi3", "space_group": "P6_3/mmc", "lattice_lengths_A": [5.248, 5.248, 4.263], "face": "(10-10)", "cells_in_the_ending": 1, "outer_planes_before_relaxing": "ZrNi, Ni₂ at 0.8 Å, Ni₂ at 2.2 Å, ZrNi at 3.0 Å", "bare_work_function_eV": 3.97}, "fit": "4 cells of ZrNi₃(10-10) on 2 of AgInS₂(110), with [1-21-3] along [1-11], in 93.3 Å² and 184 atoms; the film is strained by +3.3% and +0.9% in the plane and −1.6% along its normal", "values": {"electron_barrier_eV": -0.1, "hole_barrier_eV": 1.55, "work_of_separation_J_per_m2": 2.34, "shortest_distance_across_A": 2.2, "interface_dipole_eV": -0.84}, "standard_errors": {"work_of_separation_J_per_m2": 0.01, "electron_barrier_eV": 0.22, "hole_barrier_eV": 0.22, "interface_dipole_eV": 0.33, "shortest_distance_across_A": 0.02}, "definitions": {"electron_barrier_eV": "The substrate's conduction edge less the Fermi level.", "hole_barrier_eV": "The Fermi level less the substrate's valence edge.", "work_of_separation_J_per_m2": "The energy to part the interface into two relaxed slabs, with the film still strained.", "shortest_distance_across_A": "The shortest distance between an atom of the substrate and one of the film.", "interface_dipole_eV": "How far joining raises the film's levels against the substrate's, from where a common vacuum level puts them.", "standard_errors": "Rough allowances for tied endings, a field in a slab or charge in r²SCAN's bands. They aren't statistical, and leave out the method's own error."}, "search": ["the learned potential PET-MAD, with D3's dispersion, relaxed 32 placings of 2 pairs of endings, and has a work of separation of 2.47 J/m² for this one", "AgInS₂ ends, before relaxing and in one cell of its face, in AgInS₂, AgInS₂ at 2.1 Å", "ZrNi₃ ends, before relaxing and in one cell of its face, in ZrNi, Ni₂ at 0.8 Å, Ni₂ at 2.2 Å, ZrNi at 3.0 Å"], "other_endings": ["in the same DFT with ZrNi₃ ending in Ni₂, ZrNi at 0.8 Å, ZrNi at 2.4 Å, which ranks 0.05 J/m² behind: electron barrier 0.10 eV, hole barrier 1.35 eV, dipole −0.17 eV and work of separation 2.32 J/m²", "another pair of endings ties with the first, in this ranking or in the potential's alone, so its values could have come first"], "bonding": "shortest distance across 2.20 Å (Ni–S, the film's atom first); contacts within 1.17 times their covalent radii and 0.7 Å of both atoms' shortest: Ni–S 5.4 per nm² at 2.20–2.36 Å, Ni–In 8.6 per nm² at 2.51–2.95 Å, Zr–S 6.4 per nm² at 2.55–2.97 Å, Ni–Ag 6.4 per nm² at 2.61–3.05 Å, Zr–Ag 2.1 per nm² at 2.87–2.90 Å", "structure": {"cell_A": [[6.985, 0.0, 0.0], [2.905, 13.36, 0.0], [0.0, 0.0, 48.0]], "symbols": "S Ag In S S Ag In S S Ag In S S Ag In S S Ag In S S Ag In S S Ag In S S Ag In S S Ag In S S Ag In S S Ag In S S Ag In S S Ag In S S Ag In S S Ag In S S Ag In S S Ag In S S Ag In S S Ag In S S Ag In S S Ag In S S Ag In S Zr Ni Ni Ni Ni Ni Ni Zr Zr Ni Ni Ni Ni Ni Ni Zr Zr Ni Ni Ni Ni Ni Ni Zr Zr Ni Ni Ni Ni Ni Ni Zr Zr Ni Ni Ni Ni Ni Ni Zr Zr Ni Ni Ni Ni Ni Ni Zr Zr Ni Ni Ni Ni Ni Ni Zr Zr Ni Ni Ni Ni Ni Ni Zr Zr Ni Ni Ni Ni Ni Ni Zr Zr Ni Ni Ni Ni Ni Ni Zr Zr Ni Ni Ni Ni Ni Ni Zr Zr Ni Ni Ni Ni Ni Ni Zr", "substrate_atoms": 88, "positions_from_the_learned_potential_A": [[2.33, 0.76, 6.71], [2.69, 2.94, 7.76], [3.34, 13.14, 7.72], [4.9, 4.12, 7.22], [5.76, 0.76, 9.24], [3.2, 0.15, 8.99], [5.97, 3.22, 9.24], [1.25, 4.23, 9.35], [4.82, 4.1, 11.27], [2.93, 13.32, 11.34], [2.47, 3.36, 11.32], [2.4, 0.87, 11.33], [1.37, 4.21, 13.35], [5.96, 3.34, 13.4], [3.49, 0.0, 13.4], [5.83, 0.8, 13.44], [2.34, 0.8, 15.43], [2.47, 3.34, 15.47], [6.98, 0.0, 15.47], [4.86, 4.21, 15.52], [5.88, 0.87, 17.51], [3.49, 0.0, 17.55], [5.96, 3.34, 17.55], [1.32, 4.14, 17.59], [4.81, 4.14, 19.59], [6.98, 0.0, 19.63], [2.47, 3.34, 19.63], [2.39, 0.87, 19.67], [1.37, 4.21, 21.66], [5.96, 3.34, 21.71], [3.49, 0.0, 21.71], [5.83, 0.8, 21.75], [2.28, 0.69, 23.74], [2.18, 3.2, 23.87], [2.89, 13.16, 23.7], [4.51, 4.26, 23.5], [5.59, 0.79, 25.52], [6.33, 12.61, 25.41], [5.57, 3.29, 25.44], [7.85, 4.15, 25.73], [4.05, 3.91, 27.29], [6.38, 1.09, 27.88], [1.51, 3.15, 27.96], [2.1, 0.61, 27.5], [7.27, 7.44, 6.71], [7.64, 9.62, 7.76], [5.38, 6.46, 7.72], [2.86, 10.8, 7.22], [3.72, 7.44, 9.24], [8.14, 6.83, 8.99], [3.93, 9.9, 9.24], [6.2, 10.91, 9.35], [2.78, 10.78, 11.27], [4.97, 6.64, 11.34], [7.42, 10.04, 11.32], [7.35, 7.55, 11.33], [6.31, 10.89, 13.35], [3.92, 10.02, 13.4], [8.44, 6.68, 13.4], [3.79, 7.48, 13.44], [7.28, 7.48, 15.43], [7.42, 10.02, 15.47], [4.94, 6.68, 15.47], [2.82, 10.89, 15.52], [3.84, 7.55, 17.51], [8.44, 6.68, 17.55], [3.92, 10.02, 17.55], [6.26, 10.82, 17.59], [2.77, 10.82, 19.59], [4.94, 6.68, 19.63], [7.42, 10.02, 19.63], [7.33, 7.55, 19.67], [6.31, 10.89, 21.66], [3.92, 10.02, 21.71], [8.44, 6.68, 21.71], [3.79, 7.48, 21.75], [7.29, 7.47, 23.8], [7.27, 10.1, 23.93], [4.94, 6.68, 23.77], [2.84, 10.7, 23.99], [3.95, 7.34, 25.98], [1.45, 6.62, 26.02], [4.07, 9.83, 25.96], [6.46, 10.32, 26.45], [3.21, 10.62, 28.19], [5.41, 6.11, 27.9], [7.22, 12.55, 28.09], [7.94, 7.67, 28.39], [6.46, 1.1, 41.29], [7.25, 12.79, 41.16], [6.23, 3.69, 40.64], [3.91, 1.85, 40.64], [5.35, 0.21, 39.17], [0.57, 1.98, 39.17], [2.96, 1.1, 38.48], [5.07, 2.77, 38.49], [1.58, 2.76, 36.89], [6.45, 1.1, 36.85], [4.1, 2.0, 36.15], [6.05, 3.53, 36.15], [0.44, 1.86, 34.74], [5.48, 0.33, 34.74], [5.07, 2.76, 34.05], [2.96, 1.09, 33.98], [6.45, 1.09, 32.42], [7.27, 12.8, 32.4], [6.19, 3.68, 31.74], [3.93, 1.86, 31.65], [5.37, 0.25, 30.23], [0.49, 1.99, 30.22], [7.15, 4.49, 29.71], [4.93, 2.99, 29.51], [3.69, 4.44, 41.29], [1.58, 2.77, 41.16], [3.47, 7.03, 40.64], [1.15, 5.19, 40.64], [2.59, 3.55, 39.17], [4.79, 5.32, 39.17], [7.18, 4.44, 38.48], [2.31, 6.11, 38.49], [5.8, 6.1, 36.89], [3.69, 4.44, 36.85], [1.33, 5.34, 36.15], [3.28, 6.87, 36.15], [4.66, 5.2, 34.74], [2.71, 3.67, 34.74], [2.31, 6.11, 34.05], [7.18, 4.44, 33.99], [3.69, 4.43, 32.45], [1.54, 2.74, 32.42], [3.41, 6.99, 31.7], [1.22, 5.25, 31.7], [2.44, 3.47, 30.36], [4.94, 5.43, 30.39], [4.43, 7.75, 29.71], [2.5, 5.94, 29.46], [7.91, 7.78, 41.29], [5.8, 6.11, 41.16], [7.68, 10.37, 40.64], [5.37, 8.53, 40.64], [6.81, 6.89, 39.17], [2.03, 8.66, 39.17], [4.42, 7.78, 38.48], [6.52, 9.45, 38.49], [3.03, 9.44, 36.89], [7.91, 7.78, 36.85], [5.55, 8.68, 36.15], [7.5, 10.21, 36.15], [1.9, 8.54, 34.74], [6.93, 7.01, 34.74], [6.52, 9.45, 34.04], [4.42, 7.79, 33.97], [7.91, 7.79, 32.42], [5.85, 6.16, 32.42], [7.6, 10.3, 31.66], [5.43, 8.58, 31.66], [6.82, 6.92, 30.17], [2.03, 8.6, 30.18], [8.58, 11.04, 29.64], [6.42, 9.55, 29.3], [5.14, 11.12, 41.29], [3.03, 9.45, 41.16], [2.01, 0.35, 40.64], [2.6, 11.87, 40.64], [4.04, 10.23, 39.17], [6.25, 12.0, 39.17], [8.63, 11.12, 38.48], [3.76, 12.79, 38.49], [7.25, 12.78, 36.89], [5.14, 11.12, 36.85], [2.78, 12.02, 36.15], [1.83, 0.19, 36.15], [6.12, 11.88, 34.74], [4.17, 10.35, 34.74], [3.75, 12.78, 34.05], [8.63, 11.1, 33.97], [5.12, 11.11, 32.43], [3.01, 9.42, 32.32], [1.98, 0.34, 31.68], [2.61, 11.87, 31.69], [3.97, 10.09, 30.21], [6.32, 12.03, 30.37], [2.96, 1.11, 29.6], [3.89, 12.7, 29.51]], "relaxed_positions_A": [[2.33, 0.76, 6.71], [2.69, 2.94, 7.76], [3.34, 13.14, 7.72], [4.9, 4.12, 7.22], [5.76, 0.76, 9.24], [3.2, 0.15, 8.99], [5.97, 3.22, 9.24], [1.25, 4.23, 9.35], [4.82, 4.1, 11.27], [2.93, 13.32, 11.34], [2.47, 3.36, 11.32], [2.4, 0.87, 11.33], [1.37, 4.21, 13.35], [5.96, 3.34, 13.4], [3.49, 0.0, 13.4], [5.83, 0.8, 13.44], [2.34, 0.8, 15.43], [2.47, 3.34, 15.47], [6.98, 0.0, 15.47], [4.86, 4.21, 15.52], [5.88, 0.87, 17.51], [3.49, 0.0, 17.55], [5.96, 3.34, 17.55], [1.32, 4.14, 17.59], [4.81, 4.14, 19.59], [6.98, 0.0, 19.63], [2.47, 3.34, 19.63], [2.39, 0.87, 19.67], [1.37, 4.21, 21.66], [5.96, 3.34, 21.71], [3.49, 0.0, 21.71], [5.83, 0.8, 21.75], [2.28, 0.68, 23.75], [2.23, 3.2, 23.85], [2.88, 13.16, 23.72], [4.54, 4.26, 23.51], [5.57, 0.8, 25.5], [6.31, 12.56, 25.42], [5.65, 3.3, 25.44], [7.92, 4.15, 25.73], [4.14, 3.94, 27.29], [6.37, 1.09, 27.88], [1.55, 3.14, 27.99], [2.06, 0.61, 27.48], [7.27, 7.44, 6.71], [7.64, 9.62, 7.76], [5.38, 6.46, 7.72], [2.86, 10.8, 7.22], [3.72, 7.44, 9.24], [8.14, 6.83, 8.99], [3.93, 9.9, 9.24], [6.2, 10.91, 9.35], [2.78, 10.78, 11.27], [4.97, 6.64, 11.34], [7.42, 10.04, 11.32], [7.35, 7.55, 11.33], [6.31, 10.89, 13.35], [3.92, 10.02, 13.4], [8.44, 6.68, 13.4], [3.79, 7.48, 13.44], [7.28, 7.48, 15.43], [7.42, 10.02, 15.47], [4.94, 6.68, 15.47], [2.82, 10.89, 15.52], [3.84, 7.55, 17.51], [8.44, 6.68, 17.55], [3.92, 10.02, 17.55], [6.26, 10.82, 17.59], [2.77, 10.82, 19.59], [4.94, 6.68, 19.63], [7.42, 10.02, 19.63], [7.33, 7.55, 19.67], [6.31, 10.89, 21.66], [3.92, 10.02, 21.71], [8.44, 6.68, 21.71], [3.79, 7.48, 21.75], [7.28, 7.47, 23.79], [7.27, 10.07, 23.94], [4.92, 6.69, 23.8], [2.83, 10.7, 23.97], [3.92, 7.33, 25.98], [1.41, 6.65, 26.01], [4.02, 9.82, 25.99], [6.43, 10.27, 26.44], [3.21, 10.65, 28.23], [5.41, 6.17, 27.94], [7.2, 12.57, 28.11], [7.95, 7.67, 28.42], [6.46, 1.11, 41.31], [7.26, 12.8, 41.18], [6.24, 3.7, 40.66], [3.92, 1.86, 40.66], [5.36, 0.23, 39.19], [0.58, 2.0, 39.19], [2.97, 1.11, 38.5], [5.08, 2.78, 38.51], [1.59, 2.78, 36.91], [6.46, 1.11, 36.87], [4.1, 2.01, 36.17], [6.05, 3.55, 36.17], [0.45, 1.88, 34.76], [5.49, 0.34, 34.76], [5.07, 2.78, 34.07], [2.97, 1.11, 34.01], [6.44, 1.1, 32.44], [7.27, 12.81, 32.42], [6.18, 3.69, 31.77], [3.92, 1.87, 31.68], [5.37, 0.26, 30.25], [0.5, 2.01, 30.26], [7.18, 4.45, 29.73], [4.95, 3.0, 29.54], [3.7, 4.45, 41.31], [1.59, 2.78, 41.18], [3.47, 7.04, 40.66], [1.15, 5.21, 40.66], [2.59, 3.57, 39.19], [4.8, 5.34, 39.19], [7.19, 4.45, 38.5], [2.31, 6.12, 38.51], [5.8, 6.12, 36.91], [3.69, 4.45, 36.87], [1.34, 5.35, 36.17], [3.29, 6.89, 36.17], [4.67, 5.22, 34.76], [2.72, 3.68, 34.76], [2.32, 6.13, 34.07], [7.19, 4.46, 34.02], [3.69, 4.44, 32.47], [1.54, 2.75, 32.45], [3.41, 7.0, 31.74], [1.22, 5.25, 31.73], [2.44, 3.47, 30.38], [4.97, 5.43, 30.4], [4.44, 7.75, 29.77], [2.51, 5.96, 29.53], [7.92, 7.79, 41.31], [5.81, 6.12, 41.18], [7.69, 10.38, 40.66], [5.37, 8.55, 40.66], [6.81, 6.91, 39.19], [2.03, 8.68, 39.19], [4.42, 7.79, 38.5], [6.53, 9.46, 38.51], [3.04, 9.46, 36.91], [7.91, 7.79, 36.87], [5.56, 8.69, 36.17], [7.5, 10.23, 36.17], [1.9, 8.56, 34.76], [6.94, 7.02, 34.76], [6.53, 9.46, 34.07], [4.42, 7.8, 34.0], [7.92, 7.8, 32.45], [5.85, 6.17, 32.44], [7.6, 10.32, 31.67], [5.44, 8.6, 31.71], [6.84, 6.92, 30.2], [2.01, 8.61, 30.2], [8.57, 11.08, 29.64], [6.41, 9.53, 29.32], [5.15, 11.13, 41.31], [3.04, 9.46, 41.18], [2.02, 0.36, 40.66], [2.61, 11.89, 40.66], [4.05, 10.25, 39.19], [6.25, 12.02, 39.19], [8.64, 11.13, 38.5], [3.76, 12.8, 38.51], [7.26, 12.8, 36.91], [5.15, 11.13, 36.87], [2.79, 12.03, 36.17], [1.83, 0.21, 36.17], [6.12, 11.9, 34.76], [4.17, 10.36, 34.76], [3.76, 12.8, 34.07], [8.64, 11.12, 33.99], [5.12, 11.11, 32.45], [3.02, 9.43, 32.35], [1.97, 0.35, 31.71], [2.62, 11.88, 31.69], [3.96, 10.08, 30.22], [6.32, 12.04, 30.39], [2.94, 1.11, 29.62], [3.88, 12.73, 29.54]], "largest_force_eV_per_A": 0.015}, "notes_on_the_results": {"known_limit": "The crystals have begun to react or mix, which the values include, where atoms have lost at least half of their shortest bonds to their own crystal and are bonded to the other: 1 S of AgInS₂ (from In to Ni). Against measurements of liquid metals on crystals with a gap, this method's works of separation did worse than predicting no change. They are those of ideal, clean faces, and can be many times the measured ones, above all on diamond, SiC and nitrides. Where a line on other endings gives only their values, their warnings weren't printed. Such an ending may have a field, charge in its bands, next to no gap or rearranged atoms, as about half of those in a test of junctions did. Our DFT code often warns that a k-mesh, which is shifted off Γ, lacks the crystal's symmetry. For 107 bulk crystals with that warning, the HSE06 gaps were within 0.1 eV of VASP's. Its effect on the slabs is untested.", "warnings": ["The Fermi level has reached r²SCAN's own conduction band, whose carriers hold it back, so the barriers are less sure. The edges are read just behind the relaxed atoms.", "A negative barrier's size isn't reliable, since the edges were corrected after the charge had settled, and the k-mesh misses the band's extremum. It means that there is little or no barrier, and that the other is about the gap.", "The interface has rearranged, moving an atom of In in AgInS₂ by 2.6 Å. The work includes that, and another search could end elsewhere."]}, "run_times": ["structure search with the learned potential PET-MAD and D3 (184 atoms): 426 s on 16 vCPUs (AMD EPYC).", "r²SCAN+rVV10 potentials and edges of a bulk crystal in our DFT code (8 atoms): 7 s on 16 vCPUs (AMD EPYC).", "HSE06 band edges of a bulk crystal in our DFT code (8 atoms): 20 s on 16 vCPUs (AMD EPYC).", "r²SCAN+rVV10 relaxation of a slab in our DFT code, 5 runs (88 to 184 atoms): 114 to 1,167 s each on 16 vCPUs (AMD EPYC).", "r²SCAN+rVV10 single point of a slab in our DFT code, 2 runs (184 atoms): 497 to 1,082 s each on 60 vCPUs (AMD EPYC).", "r²SCAN+rVV10 single point of a slab in our DFT code, 3 runs (88 to 96 atoms): 130 to 265 s each on 16 vCPUs (AMD EPYC, Intel Xeon)."]}